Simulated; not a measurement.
{"series": "Pairs of F on a site of C with a defect on a site of C in 4H-SiC, at the charge 0", "what_changes": "the partner", "about": "These values are gathered from the members' own records, and the series may have further members that aren't given here. A pair of members is compared in the methods that have both. The methods disagree on it if two put it in opposite orders, each by more than any stated margin, and it's otherwise too close to tell if one is within that margin. Signs are counted likewise. A percentage is null where the mean size is within the margin. Agreement between methods doesn't show that they're right.", "quantities": [{"quantity": "the relaxation volume, in Å³", "methods_and_checks": ["Plane-wave PAW DFT, from supercells' stresses, with each method on its own lattice. Against measurements, and as a share of their mean size, HSE06 missed the volumes of 12 dopants in Si, Ge, GaAs and diamond by 20% on average, the pressure shifts of 16 levels in Si, Ge, GaAs and InP by 19%, and the traceless dipoles of 6 defects in Si and diamond by 26%, with every clear sign right. Most of those levels' shifts are largely the band's own. No other host was checked, and so no oxide or nitride."], "members": [{"member": "B on a site of C", "HSE06": 8.8, "DD-r²SCAN": 8.9, "r²SCAN": 9.2}, {"member": "N on a site of C", "HSE06": 5.3, "DD-r²SCAN": 5.4, "r²SCAN": 5.6}, {"member": "P on a site of C", "HSE06": 16.9, "DD-r²SCAN": 17.1, "r²SCAN": 17.4}, {"member": "Si on a site of C", "HSE06": 20.2, "DD-r²SCAN": 20.5, "r²SCAN": 20.8}, {"member": "a vacancy of C", "HSE06": 3.9, "DD-r²SCAN": 4.2, "r²SCAN": 4.4}], "agreement": {"margin": 0.7, "all methods": {"on_each_member's_sign": {"agree": 5, "disagree": 0}, "on_each_pair's_order": {"agree": 10, "disagree": 0}}, "DD-r²SCAN against HSE06": {"on_each_member's_sign": {"agree": 5, "disagree": 0}, "on_each_pair's_order": {"agree": 10, "disagree": 0}, "mean_difference": 0.2, "mean_absolute_difference_as_percent_of_the_mean_size": 1.8, "mean_absolute_difference_in_changes_between_members_as_percent_of_their_mean_size": 1.4}, "r²SCAN against HSE06": {"on_each_member's_sign": {"agree": 5, "disagree": 0}, "on_each_pair's_order": {"agree": 10, "disagree": 0}, "mean_difference": 0.46, "mean_absolute_difference_as_percent_of_the_mean_size": 4.2, "mean_absolute_difference_in_changes_between_members_as_percent_of_their_mean_size": 1.6}}}]}